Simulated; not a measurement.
{"formula": "Sc6Pt2Ga", "space_group": "Immm", "property": "Bader charges", "method": {"name": "r²SCAN, with Bader's analysis of the density", "program": "our DFT code", "known_error": "In our tests on over 100 crystals, our DFT code's and VASP's mean charges of an element differed by 0.01 e in the median, and by about 0.3 e at most, in perchlorates, where our DFT code's match a calculation with all the electrons."}, "notes": ["Sites are numbered by element in the order of the structure's list, and are given only where an element's atoms differ by 0.05 e or more.", "A Bader charge is not an oxidation state: in a salt it's usually smaller, and in an alloy it also counts how the atoms share the space.", "Our own script averages the atoms' charges, and gives any maximum of the density on a bond between two like atoms of a non-metal or metalloid to those atoms.", "Electrons between the atoms, as in an electride, count as an atom's unless the density has a maximum there.", "The values leave out spin–orbit coupling."], "values": {"mean_charges_e": {"Sc": 1.23, "Pt": -2.55, "Ga": -2.28}, "charges_of_unlike_sites_e": {"Sc1": 0.99, "Sc2": 1.3, "Sc3": 1.41, "Pt1": -2.49, "Pt2": -2.62, "Ga1": -2.65, "Ga2": -1.91}, "mean_basin_volumes_Å3": {"Sc": 15.0, "Pt": 31.7, "Ga": 35.8}}, "structure": {"cell": {"a": 8.869, "b": 8.876, "c": 9.599}, "sites": [["Sc", "8l", 0, 0.3002, 0.2379], ["Sc", "8m", 0.2098, 0, 0.1687], ["Sc", "8n", 0.284, 0.3182, 0], ["Pt", "4g", 0, 0.1601, 0], ["Pt", "4i", 0, 0, 0.3586], ["Ga", "2b", 0, 0.5, 0.5], ["Ga", "2d", 0.5, 0, 0.5]], "relaxed_in": "r²SCAN", "starting_structure": "a guess, made by putting other elements into a known structure and scaling its cell"}, "ground_state": {"method": "r²SCAN", "program": "our DFT code", "energy_above_hull_meV_per_atom": 70, "magnetic_order": "none"}, "run_times": {"this_property": ["Our DFT code, r²SCAN single point with Bader charges (18 atoms, 256 k-points): 20 s on 16 vCPUs (AMD EPYC)."]}}